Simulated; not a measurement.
{"formula": "Li6IrO6", "space_group": "R-3", "property": "a calculation that gave no result", "of": {"calculation": "magnetocrystalline anisotropy", "settings": {"functional": "r2SCAN", "self-consistent": false}}, "method": {"name": "magnetocrystalline anisotropy, for the crystal as relaxed in r²SCAN", "program": "dft"}, "notes": ["The remaining notes are on the crystal's structure and ground state.", "With spin–orbit coupling a gap in r²SCAN is usually too narrow, so it needn't be nearer the real one than the gap without.", "The magnetic orders were compared without spin–orbit coupling, which is strong on Ir, and can change which is lowest.", "r²SCAN can choose the wrong magnetic order, or give one to a crystal that really has none."], "caution": "The crystal's structure or ground state is in some doubt; see the notes after the results.", "structure": {"cell": {"a": 7.778, "c": 6.895}, "sites": [["Li", "18f", 0.0383, 0.2639, 0.6771], ["Ir", "3a", 0, 0, 0], ["O", "18f", 0.0554, 0.2243, 0.1642]], "relaxed_in": "r²SCAN", "starting_structure": "a guess, made by putting other elements into another crystal's structure, and relaxing or resizing it with learned potentials"}, "ground_state": {"method": "r²SCAN", "program": "dft", "energy_above_hull_meV_per_atom": 0, "magnetic_order": "antiferromagnetic"}, "notes_on_the_results": {"notes": ["The anisotropy is not settled, since spin–orbit coupling cants the spins or mixes the levels too strongly for second variation to hold. Second variation gives K = 2.11 MJ/m³, which isn't given as a value. Spin–orbit coupling is added to the collinear state by second variation. In r²SCAN the spin moments within atomic spheres are Ir ±1.19, O ±0.17 μB. Without spin–orbit coupling, and on a rough k-mesh, the gap is about 1.1 eV. The finest k-mesh has 400 points, with 136 empty bands and a smearing of 0.05 eV.", "The remaining notes are on the crystal's structure and ground state.", "Without a U, the gap in r²SCAN of a compound with moments on an open d shell can be several times too narrow."]}, "run_times": {"this_calculation": ["r²SCAN single point with force-theorem magnetic anisotropy, 2 runs (26 atoms, 50 k-points, spin-polarised): 24 s and 91 s (400-point k-mesh for the non-self-consistent bands) on 16 vCPUs (Intel Xeon).", "pymatgen, Ewald sums of magnetic dipoles: 1 s on 4 vCPUs (Intel Xeon).", "Together these used 31 vCPU-minutes."]}}